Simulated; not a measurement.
{"series": "Ordered monolayers: R = benzyl; bare wurtzite ZnO(10-10); 2.39 molecules per nm²", "what_changes": "the head", "about": "These values are gathered from the members' own records, and the series may have further members that aren't given here. A pair of members is compared in the methods that have both. The methods disagree on it if two put it in opposite orders, each by more than any stated margin, and it's otherwise too close to tell if one is within that margin. Signs are counted likewise. A percentage is null where the mean size is within the margin. Agreement between methods doesn't show that they're right.", "quantities": [{"quantity": "the energy of the equation, per molecule, in eV", "methods_and_checks": ["Plane-wave PAW DFT in VASP 6.6.1, at 0 K with no vibrations. rev-vdW-DF2 relaxed the structures, and r²SCAN+rVV10, optB88-vdW and BEEF-vdW are single points on those. These calculations missed our marks against measured monolayers, as their changes of work function are off by 69 to 87%, mostly too negative, and their energies are unchecked. A second, harder search of 55 random layers found a packing over 0.1 eV lower for 3 of them, by up to 0.3 eV (16%). It moved their changes of work function, which depend strongly on the packing, by about 0.14 eV (12%) on average, and by up to 1.6 eV."], "members": [{"member": "R–COOH → RCOO* + H*", "rev-vdW-DF2": -2.84, "r²SCAN+rVV10": -3.17, "optB88-vdW": -3.15, "BEEF-vdW": -2.49}, {"member": "R–PO(OH)₂ → RPO₃H* + H*", "note": "Protons moved as it relaxed. In each cell the molecules have given 3 to the face, where by the equation they give 2. The values are of the relaxed structure.", "rev-vdW-DF2": -3.87, "r²SCAN+rVV10": -4.27, "optB88-vdW": -4.18, "BEEF-vdW": -3.35}, {"member": "R–SH → RS* + H*", "rev-vdW-DF2": -2.42, "r²SCAN+rVV10": -2.65, "optB88-vdW": -2.65, "BEEF-vdW": -2.07}], "agreement": {"margin": 0.1, "all methods": {"on_each_member's_sign": {"agree": 3, "disagree": 0}, "on_each_pair's_order": {"agree": 3, "disagree": 0}}, "r²SCAN+rVV10 against rev-vdW-DF2": {"on_each_member's_sign": {"agree": 3, "disagree": 0}, "on_each_pair's_order": {"agree": 3, "disagree": 0}, "mean_difference": -0.32, "mean_absolute_difference_as_percent_of_the_mean_size": 10.5, "mean_absolute_difference_in_changes_between_members_as_percent_of_their_mean_size": 11.7}, "optB88-vdW against rev-vdW-DF2": {"on_each_member's_sign": {"agree": 3, "disagree": 0}, "on_each_pair's_order": {"agree": 3, "disagree": 0}, "mean_difference": -0.283, "mean_absolute_difference_as_percent_of_the_mean_size": 9.3, "mean_absolute_difference_in_changes_between_members_as_percent_of_their_mean_size": 5.5}, "BEEF-vdW against rev-vdW-DF2": {"on_each_member's_sign": {"agree": 3, "disagree": 0}, "on_each_pair's_order": {"agree": 3, "disagree": 0}, "mean_difference": 0.407, "mean_absolute_difference_as_percent_of_the_mean_size": 13.4, "mean_absolute_difference_in_changes_between_members_as_percent_of_their_mean_size": 11.7}}}, {"quantity": "the change of work function, in eV", "methods_and_checks": ["Plane-wave PAW DFT in VASP 6.6.1, at 0 K with no vibrations. rev-vdW-DF2 relaxed the structures, and r²SCAN+rVV10, optB88-vdW and BEEF-vdW are single points on those. These calculations missed our marks against measured monolayers, as their changes of work function are off by 69 to 87%, mostly too negative, and their energies are unchecked. A second, harder search of 55 random layers found a packing over 0.1 eV lower for 3 of them, by up to 0.3 eV (16%). It moved their changes of work function, which depend strongly on the packing, by about 0.14 eV (12%) on average, and by up to 1.6 eV."], "members": [{"member": "R–COOH → RCOO* + H*", "rev-vdW-DF2": -1.14, "r²SCAN+rVV10": -1.12, "optB88-vdW": -1.14, "BEEF-vdW": -1.06}, {"member": "R–PO(OH)₂ → RPO₃H* + H*", "note": "Protons moved as it relaxed. In each cell the molecules have given 3 to the face, where by the equation they give 2. The values are of the relaxed structure.", "rev-vdW-DF2": -0.62, "r²SCAN+rVV10": -0.56, "optB88-vdW": -0.62, "BEEF-vdW": -0.5}, {"member": "R–SH → RS* + H*", "rev-vdW-DF2": -1.03, "r²SCAN+rVV10": -0.99, "optB88-vdW": -1.03, "BEEF-vdW": -0.94}], "agreement": {"margin": 0.3, "all methods": {"on_each_member's_sign": {"agree": 3, "disagree": 0}, "on_each_pair's_order": {"agree": 2, "disagree": 0, "too_close_to_tell": 1}}, "r²SCAN+rVV10 against rev-vdW-DF2": {"on_each_member's_sign": {"agree": 3, "disagree": 0}, "on_each_pair's_order": {"agree": 2, "disagree": 0, "too_close_to_tell": 1}, "mean_difference": 0.04, "mean_absolute_difference_as_percent_of_the_mean_size": 4.3, "mean_absolute_difference_in_changes_between_members_as_percent_of_their_mean_size": 7.7}, "optB88-vdW against rev-vdW-DF2": {"on_each_member's_sign": {"agree": 3, "disagree": 0}, "on_each_pair's_order": {"agree": 2, "disagree": 0, "too_close_to_tell": 1}, "mean_difference": 0.0, "mean_absolute_difference_as_percent_of_the_mean_size": 0.0, "mean_absolute_difference_in_changes_between_members_as_percent_of_their_mean_size": 0.0}, "BEEF-vdW against rev-vdW-DF2": {"on_each_member's_sign": {"agree": 3, "disagree": 0}, "on_each_pair's_order": {"agree": 2, "disagree": 0, "too_close_to_tell": 1}, "mean_difference": 0.0967, "mean_absolute_difference_as_percent_of_the_mean_size": 10.4, "mean_absolute_difference_in_changes_between_members_as_percent_of_their_mean_size": 7.7}}}]}